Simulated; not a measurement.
{"formula": "RbCl3", "space_group": "Pnma", "property": "band gap", "method": {"name": "HSE06, without phonons or spin–orbit coupling, but for the values that name the coupling", "program": "dft", "known_error": "In our tests on 150 semiconductors to which it gave 1 to 4 eV, HSE06 missed the measured gap by 0.3 eV on average, and was up to about 1 eV too narrow in ionic ones."}, "notes": ["HSE06's band edges were sought on its k-mesh, at points where the ground state's bands lie at or near their edges, and where its own levels pointed to a narrower gap. So a place that symmetry doesn't fix is usually taken from those bands, and is only rough.", "Coordinates of k are in the reciprocal axes of the conventional cell.", "The remaining notes are on the crystal's structure and ground state.", "DFT overbinds the Cl₃⁻ ion. In our test of the free ion, Cl⁻ and Cl₂ bind by 1.07 eV in CCSD(T), but by 1.50 in r²SCAN and 1.29 in HSE06. So a crystal that holds it can seem more stable than it is, by about that difference for each ion. In our tests on three salts of Br₃⁻ and I₃⁻, which are measured from the solid halogens, r²SCAN and HSE06 differed by under 0.1 eV, against 0.6 to 0.7 for those of F₃⁻."], "values": {"band_gap_eV": 3.96, "gap_type": "indirect", "valence_top_at": "near k = (0, 0.38, 0)", "conduction_bottom_at": "zone-boundary point k = (0, 0, 0.5)", "least_direct_gap_eV": 4.04, "least_direct_gap_at": "near k = (0, 0.38, 0)", "band_gap_with_spin_orbit_eV": 3.95}, "structure": {"cell": {"a": 9.14, "b": 5.891, "c": 8.618}, "sites": [["Rb", "4c", 0.181, 0.25, 0.044], ["Cl", "4c", 0.1219, 0.25, 0.5628], ["Cl", "4c", 0.3279, 0.25, 0.3804], ["Cl", "4c", 0.4423, 0.25, 0.7692]], "relaxed_in": "r²SCAN+rVV10", "starting_structure": "a guess, made by putting other elements into another crystal's structure, and relaxing or resizing it with learned potentials"}, "ground_state": {"method": "r²SCAN+rVV10", "program": "dft", "energy_above_hull_meV_per_atom": 0, "band_gap_eV": 2.9, "magnetic_order": "none"}, "notes_on_the_results": {"notes": ["The gap with spin–orbit coupling is HSE06's, less the 0.01 eV that the coupling takes from the gap in r²SCAN on this structure."]}, "run_times": {"this_property": ["HSE06 single point with band energies (16 atoms, 36 k-points, bands at 9 k-points): 38 s on 32 vCPUs (Intel Xeon).", "r²SCAN single point, 2 runs (16 atoms): 20 s (24 k-points) and 27 s (90 k-points) on 4 vCPUs (Intel Xeon).", "r²SCAN single point with band energies (16 atoms, 24 k-points, bands at 58 k-points): 20 s on 16 vCPUs (Intel Xeon).", "r²SCAN single point with band energies (16 atoms, 24 k-points, bands at 16 k-points): 21 s on 4 vCPUs (Intel Xeon).", "r²SCAN+SOC single point with band energies (16 atoms, 24 k-points, with a search for the band edges over many further k-points): 24 s on 16 vCPUs (Intel Xeon).", "Together these used 37 vCPU-minutes.", "Of these, the runs added for a study of the band edges with spin–orbit coupling (methods run: r²SCAN, r²SCAN+SOC) used 16 vCPU-minutes.", "A calculation may also rest on runs that weren't added for it."]}}